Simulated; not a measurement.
{"series": "Adsorption of trimethylsilyl compounds, Me3SiX, on hydroxylated monoclinic HfO₂(-111), with 2.3 terminal OH, 2.3 bridging OH and 2.3 H₂O per nm², beyond DFT", "what_changes": "the group X", "about": "These values are gathered from the members' own records, and the series may have further members that aren't given here. A pair of members is compared in the methods that have both. The methods disagree on it if two put it in opposite orders, each by more than any stated margin, and it's otherwise too close to tell if one is within that margin. Signs are counted likewise. A percentage is null where the mean size is within the margin. Agreement between methods doesn't show that they're right.", "quantities": [{"quantity": "adsorption energy, in eV", "methods_and_checks": ["Plane-wave PAW DFT, with one adsorbate in a periodic slab's cell. A learned potential proposed the poses, r²SCAN+rVV10 relaxed the best, and the other functionals took its lowest structure, which they relaxed again on metals and left as it was elsewhere, so another form may be lower in them. Each value is for the lowest structure found in which the adsorbate stays whole, counted from the clean slab and the free adsorbate, and is negative for binding. A member that reacted in every start, or in effect in its lowest structure, is missing. Reactions weren't searched for and no barrier was calculated, so a member with no remark on a lower product may be only metastable too. Members can also differ in their cell, as each one's coverage shows, and unlike surfaces in their slab's thickness and in how fully they're ended. The methods beyond DFT are single points on r²SCAN+rVV10's structures. The RPA takes the whole slab and PBEsol's orbitals, and rSE adds renormalised single excitations. A CCSD(T)-corrected value is RPA+rSE's on the slab, or failing that r²SCAN+rVV10's, plus CCSD(T)'s difference from it on a capped cluster."], "members": [{"member": "SiMe3Cl", "note": "0.8 per nm²; Cl bonded to the surface's Hf at 3.06 Å, hydrogen-bonded; in r²SCAN+rVV10 its class is unchecked against measurements; in RPA+rSE its class is unchecked against measurements", "RPA+rSE": -0.64, "RPA": -0.48, "r²SCAN+rVV10": -0.68, "rev-vdW-DF2": -0.55, "RPBE-D3": -0.56, "HSE06-D3": -0.77, "ωB97M-V": -0.7}, {"member": "SiMe3(NMe2)", "note": "0.8 per nm²; H partly bonded to the surface's Hf at 2.61 Å, hydrogen-bonded; in r²SCAN+rVV10 its class is unchecked against measurements; in RPA+rSE its class is unchecked against measurements", "RPA+rSE": -0.77, "RPA": -0.52, "r²SCAN+rVV10": -0.84, "rev-vdW-DF2": -0.66, "RPBE-D3": -0.75, "HSE06-D3": -0.91, "ωB97M-V": -0.82}], "agreement": {"margin": 0.05, "all methods": {"on_each_member's_sign": {"agree": 2, "disagree": 0}, "on_each_pair's_order": {"agree": 0, "disagree": 0, "too_close_to_tell": 1}}, "RPA against RPA+rSE": {"on_each_member's_sign": {"agree": 2, "disagree": 0}, "on_each_pair's_order": {"agree": 0, "disagree": 0, "too_close_to_tell": 1}, "mean_difference": 0.205, "mean_absolute_difference_as_percent_of_the_mean_size": 29.1, "mean_absolute_difference_in_changes_between_members_as_percent_of_their_mean_size": 69.2}, "r²SCAN+rVV10 against RPA+rSE": {"on_each_member's_sign": {"agree": 2, "disagree": 0}, "on_each_pair's_order": {"agree": 1, "disagree": 0}, "mean_difference": -0.055, "mean_absolute_difference_as_percent_of_the_mean_size": 7.8, "mean_absolute_difference_in_changes_between_members_as_percent_of_their_mean_size": 23.1}, "rev-vdW-DF2 against RPA+rSE": {"on_each_member's_sign": {"agree": 2, "disagree": 0}, "on_each_pair's_order": {"agree": 1, "disagree": 0}, "mean_difference": 0.1, "mean_absolute_difference_as_percent_of_the_mean_size": 14.2, "mean_absolute_difference_in_changes_between_members_as_percent_of_their_mean_size": 15.4}, "RPBE-D3 against RPA+rSE": {"on_each_member's_sign": {"agree": 2, "disagree": 0}, "on_each_pair's_order": {"agree": 1, "disagree": 0}, "mean_difference": 0.05, "mean_absolute_difference_as_percent_of_the_mean_size": 7.1, "mean_absolute_difference_in_changes_between_members_as_percent_of_their_mean_size": 46.2}, "HSE06-D3 against RPA+rSE": {"on_each_member's_sign": {"agree": 2, "disagree": 0}, "on_each_pair's_order": {"agree": 1, "disagree": 0}, "mean_difference": -0.135, "mean_absolute_difference_as_percent_of_the_mean_size": 19.1, "mean_absolute_difference_in_changes_between_members_as_percent_of_their_mean_size": 7.7}, "ωB97M-V against RPA+rSE": {"on_each_member's_sign": {"agree": 2, "disagree": 0}, "on_each_pair's_order": {"agree": 1, "disagree": 0}, "mean_difference": -0.055, "mean_absolute_difference_as_percent_of_the_mean_size": 7.8, "mean_absolute_difference_in_changes_between_members_as_percent_of_their_mean_size": 7.7}}}]}